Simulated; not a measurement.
{"material": "P6₃/mmc Zr(10-10) on Ia-3 Sc₂O₃(100)", "family": "metals on semiconductors and insulators", "design": {"substrate": "Sc2O3", "film": "Zr", "fit": 1}, "method": "One abrupt interface between two stoichiometric slabs in vacuum, at 0 K, with the film strained to the substrate. Indices are on the axes of each space group's standard setting. Each crystal was relaxed beforehand in r²SCAN+rVV10 in VASP. The learned potential PET-MAD ranked its faces and endings, and with D3 chose the arrangement, and but for magnetic metals and some other magnets set the film's thinning and inner displacements and each slab's far face, which DFT holds as they are. r²SCAN+rVV10 in our DFT code (PAW, 480 eV, dipole correction) relaxed up to 6 Å on each side of the interface, and the same atoms of each slab alone, for up to three pairs of endings. The values are those of the pair with the highest work of separation less the cost of its two cuts, which is the potential's less what the bare slabs gain in DFT. Band edges are those of the unstrained bulk crystals in HSE06, plus any spin–orbit shift from r²SCAN in VASP, lined up by the atoms' potentials in each slab's middle, and followed to the interface along any field there.", "check_against_measurements": {"summary": "The barriers were compared with published measurements on 249 pairs, whatever face was measured and with a pair's two barriers related by its measured gap, and were 0.45 eV off for electrons and 0.53 for holes (root mean square), with the largest misses on wide gaps. Their differences between two substrates under one metal beat predicting none, though for electrons only narrowly without the gaps of over 5 eV, but those between two metals on one substrate didn't: they were 0.44 eV off against 0.38, though 70% of those measured at 0.2 eV or more had the right sign. The works were compared with those of 62 pairs, mostly from liquid drops on ceramics or glass and then raised by 28% (the median by which the solid metals' calculated surface energies exceed their liquids' measured surface tensions), and were 0.76 J/m² too high on average, most of all on nitrides, SiC and diamond, and their differences were worse than predicting none (1.04 against 0.54 J/m²). The dipole is unchecked. Where two metals' barriers were calculated to differ by 0.65 eV or more, the measured difference was typically a third of that, so a ranking of metals is the calculation's, and may not hold in real contacts. The 25 electron barriers that were calculated at 0.6 eV or less, with 1.5 eV or more for holes, were 0.5 eV too low on average. About a fifth of the library was added after this comparison: most of its magnets, ordered alloys and semimetals, every crystal of over 24 atoms, and those with Pr, Nd or a noble gas. Eleven electron barriers with those metals, seven of them Cr's, were then 0.77 eV off, or 0.43 without Cr on BN, which was 2.2 eV too low. Three more were stopped unfinished.", "properties": {"electron barrier": {"bar": "missed, with an error in a change of substrate of 0.63 eV, against a bar of 0.40 and 1.31 for predicting no change", "least_change_taken_as_resolved": "0.65 eV"}, "hole barrier": {"bar": "missed, with an error in a change of substrate of 0.80 eV, against a bar of 0.40 and 1.71 for predicting no change", "least_change_taken_as_resolved": "0.8 eV"}}, "failed": {"a barrier's change between two metals on one substrate": "an error of 0.44 eV, against a bar of 0.40 and 0.38 for predicting no change", "work of separation": "an error in a change of 1.04 J/m², against a bar of 0.45 and 0.54 for predicting no change"}}, "known_limit": "Against measurements of liquid metals on crystals with a gap, this method's works of separation did worse than predicting no change. They are those of ideal, clean faces, and can be many times the measured ones, above all on diamond, SiC and nitrides.", "warnings": ["Only those faces of Sc₂O₃ that have small cells were tried, so it may have one of lower energy.", "Nothing tests how far the two crystals would react in time, or whether this interface could be grown. Other faces, endings or oxygen contents can give very different values."], "caution": "Some of these results are doubtful; see the notes after them.", "substrate": {"formula": "Sc2O3", "space_group": "Ia-3", "lattice_lengths_A": [9.841, 9.841, 9.841], "face": "(100)", "cells_in_the_ending": 1, "outer_planes_before_relaxing": "O, Sc₂ at 1.2 Å, Sc₂ at 1.5 Å, O₇ at 2.3 Å (the cut goes through a plane of O₈, and leaves it partly filled, with O)", "on_the_relaxed_bare_face": "each element's outermost atom lies at a depth of 0.0 Å for O and 1.2 Å for Sc", "hse06_gap_eV": 5.69, "r2scan_rvv10_gap_without_spin_orbit_coupling_eV": 4.42, "spin_orbit_coupling_included": false, "bare_ionisation_energy_eV": 6.22, "bare_electron_affinity_eV": 0.53}, "film": {"formula": "Zr", "space_group": "P6_3/mmc", "lattice_lengths_A": [3.236, 3.236, 5.14], "face": "(10-10)", "cells_in_the_ending": 1, "outer_planes_before_relaxing": "Zr, Zr at 0.9 Å, Zr at 2.8 Å", "note": "The lattice lengths are the unstrained crystal's, and the bare levels the strained film's.", "bare_work_function_eV": 3.71}, "fit": "6 cells of Zr(10-10) on 1 of Sc₂O₃(100), with [0001] along [001], in 96.9 Å² and 220 atoms; the film is strained by +1.4% and −4.3% in the plane and +1.0% along its normal", "values": {"electron_barrier_eV": 1.04, "hole_barrier_eV": 4.64, "work_of_separation_J_per_m2": 2.5, "shortest_distance_across_A": 2.05, "interface_dipole_eV": 2.14}, "standard_errors": {"electron_barrier_eV": 0.06, "hole_barrier_eV": 0.06, "interface_dipole_eV": 0.06}, "definitions": {"electron_barrier_eV": "The substrate's conduction edge less the Fermi level.", "hole_barrier_eV": "The Fermi level less the substrate's valence edge.", "work_of_separation_J_per_m2": "The energy to part the interface into two relaxed slabs, with the film still strained.", "shortest_distance_across_A": "The shortest distance between an atom of the substrate and one of the film.", "interface_dipole_eV": "How far joining raises the film's levels against the substrate's, from where a common vacuum level puts them.", "standard_errors": "Rough allowances for tied endings, a field in a slab, charge in r²SCAN's bands or a semimetal's gap on the k-mesh. They aren't statistical, and leave out the method's own error."}, "search": ["the learned potential PET-MAD, with D3's dispersion, relaxed 32 placings of 2 pairs of endings, and has a work of separation of 2.59 J/m² for this one", "Sc₂O₃ ends, before relaxing and in one cell of its face, in O, Sc₂ at 1.2 Å, Sc₂ at 1.5 Å, O₇ at 2.3 Å (the cut goes through a plane of O₈, and leaves it partly filled, with O)", "Zr ends, before relaxing and in one cell of its face, in Zr, Zr at 0.9 Å, Zr at 2.8 Å"], "other_endings": ["in the same DFT with Sc₂O₃ ending in O₂, Sc₂ at 1.2 Å, Sc₂ at 1.5 Å, O₆ at 2.3 Å (the cut goes through a plane of O₈, and leaves it partly filled, with O₂), which ranks 0.52 J/m² behind: electron barrier 1.38 eV, hole barrier 4.30 eV, dipole +0.12 eV and work of separation 1.87 J/m², with a bare ionisation energy of 7.90 eV for Sc₂O₃ and Zr–O nearest across (its joined cell's furthest atom, of Zr, moved 1.28 Å; less sure, for a rearranged joined cell)"], "bonding": "shortest distance across 2.05 Å (Zr–O, the film's atom first); contacts within 1.17 times their covalent radii and 0.7 Å of both atoms' shortest: Zr–O 12.4 per nm² at 2.05–2.68 Å, Zr–Sc 5.2 per nm² at 2.92–3.13 Å", "structure": {"cell_A": [[9.841, 0.0, 0.0], [0.0, 9.841, 0.0], [0.0, 0.0, 48.0]], "symbols": "O Sc Sc Sc Sc O O O O O O O O O O O Sc Sc Sc Sc Sc Sc Sc Sc O O O O O O O O O O O O Sc Sc Sc Sc Sc Sc Sc Sc O O O O O O O O O O O O Sc Sc Sc Sc Sc Sc Sc Sc O O O O O O O O O O O O Sc Sc Sc Sc Sc Sc Sc Sc O O O O O O O O O O O O Sc Sc Sc Sc Sc Sc Sc Sc O O O O O O O O O O O O Sc Sc Sc Sc Sc Sc Sc Sc O O O O O O O O O O O O Sc Sc Sc Sc Sc Sc Sc Sc O O O O O O O O O O O Sc Sc Sc Sc O Zr Zr Zr Zr Zr Zr Zr Zr Zr Zr Zr Zr Zr Zr Zr Zr Zr Zr Zr Zr Zr Zr Zr Zr Zr Zr Zr Zr Zr Zr Zr Zr Zr Zr Zr Zr Zr Zr Zr Zr Zr Zr Zr Zr Zr Zr Zr Zr Zr Zr Zr Zr Zr Zr Zr Zr Zr Zr Zr Zr", "substrate_atoms": 160, "positions_from_the_learned_potential_A": [[8.39, 6.14, 6.89], [4.57, 7.18, 8.08], [9.37, 7.32, 8.05], [2.41, 0.12, 8.41], [7.64, 4.93, 8.27], [1.34, 8.16, 8.6], [8.88, 3.5, 8.96], [6.15, 6.56, 8.87], [3.66, 1.53, 8.89], [3.5, 5.94, 8.99], [8.45, 8.69, 9.05], [6.58, 0.97, 9.09], [6.22, 3.91, 9.35], [1.18, 1.06, 9.51], [8.75, 6.11, 9.55], [3.91, 8.7, 9.1], [7.35, 7.49, 10.35], [7.42, 2.4, 10.06], [2.57, 2.32, 10.39], [2.43, 7.29, 10.28], [5.1, 0.45, 10.1], [9.69, 4.53, 10.45], [9.76, 9.53, 10.34], [5.03, 5.15, 10.29], [8.8, 1.18, 11.26], [3.89, 3.72, 11.23], [5.93, 8.7, 11.23], [1.1, 6.07, 11.2], [3.43, 1.04, 11.6], [1.53, 8.73, 11.51], [6.45, 6.02, 11.58], [8.31, 3.84, 11.65], [3.75, 6.43, 11.65], [6.11, 1.56, 11.66], [8.65, 8.36, 11.74], [1.2, 3.4, 11.56], [2.49, 4.91, 12.38], [7.33, 0.06, 12.4], [9.48, 2.44, 12.75], [0.35, 7.39, 12.75], [5.26, 7.39, 12.73], [4.62, 2.43, 12.75], [7.37, 4.92, 13.1], [2.47, 9.83, 13.08], [6.09, 3.4, 13.8], [3.75, 8.32, 13.8], [1.17, 1.52, 13.8], [8.67, 6.44, 13.8], [6.44, 8.78, 13.9], [8.32, 1.07, 13.9], [3.4, 3.85, 13.9], [1.52, 5.99, 13.9], [1.07, 8.67, 14.25], [5.99, 6.09, 14.25], [3.85, 1.17, 14.25], [8.78, 3.75, 14.25], [2.46, 2.46, 15.19], [2.46, 7.38, 15.19], [7.38, 7.38, 15.19], [7.38, 2.46, 15.19], [0.0, 5.27, 15.19], [4.92, 9.49, 15.19], [4.92, 4.57, 15.19], [0.0, 0.35, 15.19], [3.85, 6.09, 16.13], [8.78, 8.67, 16.13], [1.07, 3.75, 16.13], [5.99, 1.17, 16.13], [8.32, 5.99, 16.48], [6.44, 3.85, 16.48], [1.52, 1.07, 16.48], [3.4, 8.78, 16.48], [8.67, 1.52, 16.59], [1.17, 6.44, 16.59], [3.75, 3.4, 16.59], [6.09, 8.32, 16.59], [7.38, 0.0, 17.3], [2.46, 4.92, 17.3], [4.57, 7.38, 17.65], [5.27, 2.46, 17.65], [0.35, 2.46, 17.65], [9.49, 7.38, 17.65], [2.46, 0.0, 18.0], [7.38, 4.92, 18.0], [1.17, 8.32, 18.72], [8.67, 3.4, 18.72], [6.09, 6.44, 18.72], [3.75, 1.52, 18.72], [1.52, 3.85, 18.82], [3.4, 5.99, 18.82], [8.32, 8.78, 18.82], [6.44, 1.07, 18.82], [5.99, 3.75, 19.17], [1.07, 1.17, 19.17], [8.78, 6.09, 19.17], [3.85, 8.67, 19.17], [7.38, 7.38, 20.11], [7.38, 2.46, 20.11], [2.46, 2.46, 20.11], [2.46, 7.38, 20.11], [4.92, 0.35, 20.11], [0.0, 4.57, 20.11], [0.0, 9.49, 20.11], [4.92, 5.27, 20.11], [8.78, 1.17, 21.05], [3.85, 3.75, 21.05], [5.99, 8.67, 21.05], [1.07, 6.09, 21.05], [3.4, 1.07, 21.4], [1.52, 8.78, 21.4], [6.44, 5.99, 21.4], [8.32, 3.85, 21.4], [3.75, 6.44, 21.51], [6.09, 1.52, 21.51], [8.67, 8.32, 21.51], [1.17, 3.4, 21.51], [2.47, 4.93, 22.18], [7.38, 0.0, 22.19], [9.51, 2.45, 22.53], [0.34, 7.38, 22.52], [5.25, 7.39, 22.5], [4.59, 2.48, 22.52], [7.37, 4.9, 22.87], [2.44, 0.02, 22.86], [6.11, 3.4, 23.66], [3.72, 8.35, 23.62], [1.16, 1.5, 23.66], [8.65, 6.42, 23.67], [6.42, 8.78, 23.71], [8.35, 1.04, 23.8], [3.44, 3.88, 23.72], [1.54, 6.02, 23.72], [1.03, 8.69, 24.09], [5.96, 6.09, 24.06], [3.87, 1.19, 24.05], [8.78, 3.73, 24.08], [2.52, 2.47, 24.92], [2.43, 7.44, 24.96], [7.32, 7.37, 24.94], [7.42, 2.46, 25.0], [9.84, 5.26, 24.95], [4.88, 9.5, 24.93], [4.93, 4.6, 25.0], [0.02, 0.32, 25.06], [3.84, 6.15, 25.98], [8.71, 8.6, 26.04], [1.19, 3.83, 25.78], [6.01, 1.14, 25.92], [6.43, 3.82, 26.34], [1.57, 1.13, 26.35], [3.41, 8.75, 26.41], [8.65, 1.54, 26.57], [1.09, 6.56, 26.3], [3.75, 3.41, 26.37], [6.01, 8.29, 26.24], [7.28, 9.75, 26.98], [2.4, 5.03, 26.96], [5.18, 2.4, 27.32], [0.41, 2.67, 27.25], [1.8, 3.86, 28.6], [1.1, 9.8, 41.11], [8.48, 1.6, 40.18], [1.09, 1.61, 38.35], [8.47, 3.25, 37.42], [1.09, 9.81, 35.56], [8.48, 1.61, 34.61], [1.03, 1.67, 32.88], [8.58, 3.54, 31.7], [0.62, 8.89, 30.01], [8.42, 1.58, 29.25], [6.02, 9.8, 41.11], [3.56, 1.6, 40.18], [6.01, 1.61, 38.35], [3.55, 3.25, 37.42], [6.01, 9.81, 35.56], [3.55, 1.61, 34.61], [6.06, 1.66, 32.77], [3.57, 3.25, 32.07], [6.01, 9.5, 29.86], [2.48, 0.02, 27.9], [1.1, 6.52, 41.11], [8.48, 8.16, 40.18], [1.09, 8.17, 38.35], [8.47, 9.81, 37.42], [1.09, 6.53, 35.56], [8.48, 8.17, 34.61], [1.27, 8.32, 32.8], [8.4, 0.05, 31.91], [0.43, 5.27, 29.65], [9.45, 7.28, 27.54], [6.02, 6.52, 41.11], [3.56, 8.16, 40.18], [6.01, 8.17, 38.35], [3.55, 9.81, 37.42], [6.01, 6.53, 35.56], [3.55, 8.17, 34.61], [5.83, 8.24, 32.63], [3.43, 0.32, 31.22], [6.45, 6.37, 29.95], [4.71, 7.37, 27.53], [1.1, 3.24, 41.11], [8.48, 4.88, 40.18], [1.09, 4.89, 38.35], [8.47, 6.53, 37.42], [1.09, 3.25, 35.56], [8.48, 4.89, 34.61], [1.27, 5.11, 32.56], [8.6, 6.77, 31.88], [1.37, 2.31, 30.09], [7.5, 4.69, 27.87], [6.02, 3.24, 41.11], [3.56, 4.88, 40.18], [6.01, 4.89, 38.35], [3.55, 6.53, 37.42], [6.01, 3.25, 35.56], [3.55, 4.89, 34.61], [5.89, 5.09, 32.62], [3.4, 7.17, 30.67], [6.01, 2.91, 30.18], [3.79, 4.6, 29.54]], "relaxed_positions_A": [[8.39, 6.14, 6.89], [4.57, 7.18, 8.08], [9.37, 7.32, 8.05], [2.41, 0.12, 8.41], [7.64, 4.93, 8.27], [1.34, 8.16, 8.6], [8.88, 3.5, 8.96], [6.15, 6.56, 8.87], [3.66, 1.53, 8.89], [3.5, 5.94, 8.99], [8.45, 8.69, 9.05], [6.58, 0.97, 9.09], [6.22, 3.91, 9.35], [1.18, 1.06, 9.51], [8.75, 6.11, 9.55], [3.91, 8.7, 9.1], [7.35, 7.49, 10.35], [7.42, 2.4, 10.06], [2.57, 2.32, 10.39], [2.43, 7.29, 10.28], [5.1, 0.45, 10.1], [9.69, 4.53, 10.45], [9.76, 9.53, 10.34], [5.03, 5.15, 10.29], [8.8, 1.18, 11.26], [3.89, 3.72, 11.23], [5.93, 8.7, 11.23], [1.1, 6.07, 11.2], [3.43, 1.04, 11.6], [1.53, 8.73, 11.51], [6.45, 6.02, 11.58], [8.31, 3.84, 11.65], [3.75, 6.43, 11.65], [6.11, 1.56, 11.66], [8.65, 8.36, 11.74], [1.2, 3.4, 11.56], [2.49, 4.91, 12.38], [7.33, 0.06, 12.4], [9.48, 2.44, 12.75], [0.35, 7.39, 12.75], [5.26, 7.39, 12.73], [4.62, 2.43, 12.75], [7.37, 4.92, 13.1], [2.47, 9.83, 13.08], [6.09, 3.4, 13.8], [3.75, 8.32, 13.8], [1.17, 1.52, 13.8], [8.67, 6.44, 13.8], [6.44, 8.78, 13.9], [8.32, 1.07, 13.9], [3.4, 3.85, 13.9], [1.52, 5.99, 13.9], [1.07, 8.67, 14.25], [5.99, 6.09, 14.25], [3.85, 1.17, 14.25], [8.78, 3.75, 14.25], [2.46, 2.46, 15.19], [2.46, 7.38, 15.19], [7.38, 7.38, 15.19], [7.38, 2.46, 15.19], [0.0, 5.27, 15.19], [4.92, 9.49, 15.19], [4.92, 4.57, 15.19], [0.0, 0.35, 15.19], [3.85, 6.09, 16.13], [8.78, 8.67, 16.13], [1.07, 3.75, 16.13], [5.99, 1.17, 16.13], [8.32, 5.99, 16.48], [6.44, 3.85, 16.48], [1.52, 1.07, 16.48], [3.4, 8.78, 16.48], [8.67, 1.52, 16.59], [1.17, 6.44, 16.59], [3.75, 3.4, 16.59], [6.09, 8.32, 16.59], [7.38, 0.0, 17.3], [2.46, 4.92, 17.3], [4.57, 7.38, 17.65], [5.27, 2.46, 17.65], [0.35, 2.46, 17.65], [9.49, 7.38, 17.65], [2.46, 0.0, 18.0], [7.38, 4.92, 18.0], [1.17, 8.32, 18.72], [8.67, 3.4, 18.72], [6.09, 6.44, 18.72], [3.75, 1.52, 18.72], [1.52, 3.85, 18.82], [3.4, 5.99, 18.82], [8.32, 8.78, 18.82], [6.44, 1.07, 18.82], [5.99, 3.75, 19.17], [1.07, 1.17, 19.17], [8.78, 6.09, 19.17], [3.85, 8.67, 19.17], [7.38, 7.38, 20.11], [7.38, 2.46, 20.11], [2.46, 2.46, 20.11], [2.46, 7.38, 20.11], [4.92, 0.35, 20.11], [0.0, 4.57, 20.11], [0.0, 9.49, 20.11], [4.92, 5.27, 20.11], [8.78, 1.17, 21.05], [3.85, 3.75, 21.05], [5.99, 8.67, 21.05], [1.07, 6.09, 21.05], [3.4, 1.07, 21.4], [1.52, 8.78, 21.4], [6.44, 5.99, 21.4], [8.32, 3.85, 21.4], [3.75, 6.44, 21.51], [6.09, 1.52, 21.51], [8.67, 8.32, 21.51], [1.17, 3.4, 21.51], [2.47, 4.92, 22.22], [7.39, 0.0, 22.22], [9.51, 2.44, 22.57], [0.35, 7.39, 22.55], [5.25, 7.38, 22.55], [4.6, 2.48, 22.57], [7.36, 4.89, 22.91], [2.44, 0.03, 22.9], [6.11, 3.39, 23.68], [3.71, 8.34, 23.63], [1.18, 1.52, 23.67], [8.64, 6.41, 23.64], [6.43, 8.77, 23.7], [8.37, 1.02, 23.78], [3.47, 3.89, 23.75], [1.53, 6.02, 23.7], [1.03, 8.7, 24.08], [5.95, 6.08, 24.06], [3.87, 1.18, 24.04], [8.78, 3.72, 24.06], [2.56, 2.47, 25.0], [2.41, 7.43, 25.02], [7.3, 7.37, 24.93], [7.43, 2.44, 25.02], [9.84, 5.26, 24.93], [4.85, 9.47, 25.01], [4.94, 4.62, 25.13], [0.02, 0.31, 25.1], [3.76, 6.15, 26.0], [8.69, 8.55, 26.01], [1.2, 3.84, 25.75], [6.09, 1.07, 25.82], [6.46, 3.73, 26.35], [1.56, 1.16, 26.32], [3.35, 8.73, 26.4], [8.68, 1.52, 26.55], [0.97, 6.59, 26.27], [3.76, 3.47, 26.49], [5.97, 8.21, 26.24], [7.28, 9.69, 26.96], [2.29, 5.1, 26.97], [5.16, 2.22, 27.26], [0.41, 2.7, 27.25], [1.84, 3.77, 28.56], [1.2, 9.76, 41.11], [8.58, 1.55, 40.18], [1.19, 1.56, 38.34], [8.58, 3.2, 37.42], [1.2, 9.77, 35.55], [8.58, 1.56, 34.61], [1.17, 1.53, 32.88], [8.6, 3.41, 31.66], [0.84, 8.8, 29.84], [8.51, 1.44, 29.23], [6.12, 9.76, 41.11], [3.66, 1.55, 40.18], [6.11, 1.56, 38.34], [3.66, 3.2, 37.42], [6.12, 9.77, 35.55], [3.66, 1.56, 34.61], [6.13, 1.55, 32.78], [3.59, 3.21, 32.03], [6.41, 9.23, 29.92], [2.7, 0.24, 27.8], [1.2, 6.48, 41.11], [8.58, 8.11, 40.18], [1.19, 8.12, 38.34], [8.58, 9.76, 37.42], [1.2, 6.48, 35.55], [8.58, 8.13, 34.61], [1.35, 8.16, 32.72], [8.6, -0.05, 31.93], [0.64, 5.22, 29.7], [9.28, 7.1, 27.6], [6.12, 6.48, 41.11], [3.66, 8.11, 40.18], [6.11, 8.12, 38.34], [3.66, 9.76, 37.42], [6.12, 6.48, 35.55], [3.66, 8.13, 34.61], [5.97, 8.1, 32.67], [3.62, 0.22, 31.1], [6.42, 6.24, 29.94], [4.7, 7.41, 27.67], [1.2, 3.2, 41.11], [8.58, 4.83, 40.18], [1.19, 4.84, 38.34], [8.58, 6.48, 37.42], [1.2, 3.2, 35.55], [8.58, 4.84, 34.61], [1.26, 4.95, 32.65], [8.67, 6.66, 31.83], [1.48, 2.23, 30.09], [7.51, 4.33, 28.03], [6.12, 3.2, 41.11], [3.66, 4.83, 40.18], [6.11, 4.84, 38.34], [3.66, 6.48, 37.42], [6.12, 3.2, 35.55], [3.66, 4.84, 34.61], [6.01, 4.94, 32.6], [3.56, 6.87, 30.85], [5.9, 2.53, 30.14], [3.91, 4.32, 29.27]], "largest_force_eV_per_A": 0.069}, "notes_on_the_results": {"warnings": ["The slab of Sc₂O₃ carries a field, by which its levels are put 0.40 eV lower at the interface than in its middle. The values are less sure for that.", "Sc₂O₃'s bare levels, and so the dipole, are those of its partly filled plane, and may be far from a real surface's. So may the line-up, where the crystals hardly bond.", "The joined cell has rearranged, moving an atom of Zr in Zr by 2.0 Å, and another search could end elsewhere.", "The crystals have begun to react or mix, and the values include that. These atoms have lost at least half of their shortest bonds to their own crystal, and are bonded to the other: 2 Zr of Zr (from Zr to O).", "In the joined cell, through much of the slab of Zr, some distances between neighbours have changed by about 0.5 Å beyond any strain, so it may no longer have the structure that is named."]}, "run_times": ["structure search with the learned potential PET-MAD and D3 (220 atoms): 629 s on 16 vCPUs (AMD EPYC).", "r²SCAN+rVV10 potentials and edges of a bulk crystal in our DFT code (40 atoms): 10 s on 16 vCPUs (Intel Xeon).", "HSE06 band edges of a bulk crystal in our DFT code (40 atoms): 41 s on 60 vCPUs (AMD EPYC).", "r²SCAN+rVV10 relaxation of a slab in our DFT code, 5 runs (60 to 220 atoms): 35 to 1,409 s each on 16 vCPUs (AMD EPYC, Intel Xeon).", "r²SCAN+rVV10 single point of a slab in our DFT code, 2 runs (220 atoms): 405 to 461 s each on 60 vCPUs (AMD EPYC, Intel Xeon).", "r²SCAN+rVV10 single point of a slab in our DFT code, 3 runs (60 to 160 atoms): 32 to 420 s each on 16 vCPUs (AMD EPYC, Intel Xeon)."]}